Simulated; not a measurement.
{"material": "I4/mmm La₂O₂Te(101) on Pnma SrH₂(100)", "family": "junctions of semiconductors and insulators", "design": {"substrate": "SrH2", "film": "La2O2Te", "fit": 1}, "method": "One abrupt interface between two stoichiometric slabs in vacuum, at 0 K, with the film strained to the substrate. Indices are on the axes of each space group's standard setting. Each crystal was relaxed beforehand in r²SCAN+rVV10 in VASP. The learned potential PET-MAD ranked its faces and endings, and with D3 chose the arrangement, and but for magnetic metals and some other magnets set the film's thinning and inner displacements and each slab's far face, which DFT holds as they are. r²SCAN+rVV10 in our DFT code (PAW, 480 eV, dipole correction) relaxed up to 6 Å on each side of the interface, and the same atoms of each slab alone, for up to three pairs of endings. The values are those of the pair with the highest work of separation less the cost of its two cuts, which is the potential's less what the bare slabs gain in DFT. Band edges are those of the unstrained bulk crystals in HSE06, plus any spin–orbit shift from r²SCAN in VASP, lined up by the atoms' potentials in each slab's middle, and followed to the interface along any field there.", "check_against_measurements": {"summary": "The valence offsets were compared with published measurements on 103 pairs, whatever face was measured, and the conduction offsets on 40, many of them derived from measured gaps. They were 0.91 and 0.93 eV off (root mean square). Half of the valence offsets were within 0.38 eV, but 19 missed by over 1 eV, and the worst by 3.9 eV. Sorted afterwards, those with a face that is said to be made neutral by a partly filled plane, or with a warning of a field, did no better than predicting no change, and those with a gap of over 6 eV were about 1.2 eV off. The work and the dipole are unchecked. About a fifth of the library was added after this comparison: most of its magnets, ordered alloys and semimetals, every crystal of over 24 atoms, and those with Pr, Nd or a noble gas.", "properties": {"valence offset": {"bar": "missed, with a mean error in a change of 0.92 eV, against a bar of 0.35 and 1.76 for predicting no change", "least_change_taken_as_resolved": "0.95 eV"}, "conduction offset": {"bar": "missed, with a mean error in a change of 0.70 eV, against a bar of 0.35 and 1.42 for predicting no change", "least_change_taken_as_resolved": "0.95 eV"}}}, "known_limit": "Our DFT code often warns that a k-mesh, which is shifted off Γ, lacks the crystal's symmetry. For 107 bulk crystals with that warning, the HSE06 gaps were within 0.1 eV of VASP's. Its effect on the slabs is untested.", "warnings": ["Nothing tests how far the two crystals would react in time, or whether this interface could be grown. Other faces, endings or oxygen contents can give very different values."], "caution": "Some of these results are doubtful; see the notes after them.", "substrate": {"formula": "SrH2", "space_group": "Pnma", "lattice_lengths_A": [6.319, 3.831, 7.287], "face": "(100)", "cells_in_the_ending": 1, "outer_planes_before_relaxing": "H, H at 0.8 Å, Sr₂ at 1.4 Å, H at 2.1 Å", "on_the_relaxed_bare_face": "each element's outermost atom lies at a depth of 0.0 Å for H and 0.9 Å for Sr", "hse06_gap_eV": 4.21, "r2scan_rvv10_gap_without_spin_orbit_coupling_eV": 3.66, "spin_orbit_coupling_included": true, "bare_ionisation_energy_eV": 5.83, "bare_electron_affinity_eV": 1.62}, "film": {"formula": "La2O2Te", "space_group": "I4/mmm", "lattice_lengths_A": [4.113, 4.113, 13.07], "face": "(101)", "cells_in_the_ending": 1, "outer_planes_before_relaxing": "La, O at 0.4 Å, Te at 1.3 Å, O at 2.3 Å", "on_the_relaxed_bare_face": "each element's outermost atom lies at a depth of 0.0 Å for La, 0.1 Å for O and 1.1 Å for Te", "note": "The lattice lengths are the unstrained crystal's, and the bare levels the strained film's.", "hse06_gap_eV": 2.62, "r2scan_rvv10_gap_without_spin_orbit_coupling_eV": 2.46, "spin_orbit_coupling_included": true, "bare_ionisation_energy_eV": 2.94, "bare_electron_affinity_eV": 0.32}, "fit": "4 cells of La₂O₂Te(101) on 4 of SrH₂(100), with [010] along [011], in 111.7 Å² and 244 atoms; the film is strained by +3.7% and −4.4% in the plane and +0.7% along its normal", "values": {"valence_offset_eV": 1.02, "conduction_offset_eV": -0.58, "work_of_separation_J_per_m2": 0.58, "shortest_distance_across_A": 2.46, "interface_dipole_eV": -1.88, "alignment": "straddling (type I), with the lower conduction edge in La₂O₂Te and the higher valence edge in La₂O₂Te"}, "standard_errors": {}, "definitions": {"valence_offset_eV": "The film's valence edge less the substrate's.", "conduction_offset_eV": "The film's conduction edge less the substrate's.", "work_of_separation_J_per_m2": "The energy to part the interface into two relaxed slabs, with the film still strained.", "shortest_distance_across_A": "The shortest distance between an atom of the substrate and one of the film.", "interface_dipole_eV": "How far joining raises the film's levels against the substrate's, from where a common vacuum level puts them."}, "search": ["the learned potential PET-MAD, with D3's dispersion, relaxed 32 placings, and has a work of separation of 0.53 J/m² for this one", "SrH₂ ends, before relaxing and in one cell of its face, in H, H at 0.8 Å, Sr₂ at 1.4 Å, H at 2.1 Å", "La₂O₂Te ends, before relaxing and in one cell of its face, in La, O at 0.4 Å, Te at 1.3 Å, O at 2.3 Å"], "other_endings": [], "bonding": "shortest distance across 2.46 Å (La–H, the film's atom first); contacts within 1.17 times their covalent radii and 0.7 Å of both atoms' shortest: La–H 5.4 per nm² at 2.46–2.66 Å, O–Sr 1.8 per nm² at 2.53–2.54 Å", "structure": {"cell_A": [[3.831, 7.287, 0.0], [-11.494, 7.287, 0.0], [0.0, 0.0, 51.84]], "symbols": "H H Sr Sr H H H H Sr Sr H H H H Sr Sr H H H H Sr Sr H H H H Sr Sr H H H H Sr Sr H H H H Sr Sr H H H H Sr Sr H H H H Sr Sr H H H H Sr Sr H H H H Sr Sr H H H H Sr Sr H H H H Sr Sr H H H H Sr Sr H H H H Sr Sr H H H H Sr Sr H H H H Sr Sr H H H H Sr Sr H H H H Sr Sr H H H H Sr Sr H H H H Sr Sr H H H H Sr Sr H H H H Sr Sr H H H H Sr Sr H H La O Te O La La O Te O La La O Te O La La O Te O La La O Te O La La O Te O La La O Te O La La O Te O La La O Te O La La O Te O La La O Te O La La O Te O La La O Te O La La O Te O La La O Te O La La O Te O La La O Te O La La O Te O La La O Te O La La O Te O La", "substrate_atoms": 144, "positions_from_the_learned_potential_A": [[-4.79, 12.27, 6.79], [-4.78, 7.91, 7.07], [-6.7, 13.65, 7.66], [-4.79, 10.14, 8.01], [-6.7, 11.37, 8.6], [-6.7, 8.55, 9.25], [-8.62, 5.96, 9.63], [-4.79, 10.4, 10.42], [-6.7, 11.76, 10.99], [-4.79, 8.08, 11.08], [-10.53, 6.77, 11.73], [-6.7, 9.63, 12.45], [-4.79, 12.23, 12.79], [-4.79, 7.8, 13.54], [-6.7, 13.75, 14.13], [-4.79, 10.11, 14.27], [-6.7, 11.45, 14.86], [-6.7, 8.58, 15.61], [-8.62, 5.99, 15.95], [-4.79, 10.41, 16.7], [-6.7, 11.75, 17.29], [-4.79, 8.11, 17.43], [-10.54, 6.77, 18.02], [-6.7, 9.63, 18.77], [-4.79, 12.23, 19.11], [-4.77, 7.8, 19.81], [-6.71, 13.76, 20.49], [-4.78, 10.15, 20.53], [-6.77, 11.44, 21.25], [-6.5, 8.66, 21.76], [-8.54, 5.85, 22.26], [-4.78, 10.54, 23.03], [-6.73, 11.68, 23.63], [-4.69, 8.21, 23.53], [-6.78, 13.96, 24.44], [-6.62, 8.95, 24.97], [-4.79, 4.98, 6.79], [-0.95, 7.91, 7.07], [-6.7, 6.36, 7.66], [-0.95, 10.14, 8.01], [-2.87, 11.37, 8.6], [-2.87, 8.55, 9.25], [-4.79, 5.96, 9.63], [-4.79, 3.11, 10.42], [-6.7, 4.47, 10.99], [-0.96, 8.08, 11.08], [-6.7, 6.77, 11.73], [-2.87, 9.63, 12.45], [-4.79, 4.94, 12.79], [-0.96, 7.8, 13.54], [-6.7, 6.47, 14.13], [-0.96, 10.11, 14.27], [-2.87, 11.45, 14.86], [-2.87, 8.58, 15.61], [-4.79, 5.99, 15.95], [-4.79, 3.13, 16.7], [-6.7, 4.46, 17.29], [-0.96, 8.11, 17.43], [-6.7, 6.77, 18.02], [-2.87, 9.63, 18.77], [-4.79, 4.94, 19.11], [-0.95, 7.78, 19.84], [-6.69, 6.51, 20.41], [-0.91, 10.0, 20.74], [-2.78, 11.47, 21.08], [-3.02, 8.75, 21.73], [-4.75, 6.07, 22.26], [-4.67, 3.22, 23.37], [-6.65, 4.56, 23.37], [-0.86, 8.85, 25.46], [-5.79, 6.31, 24.91], [-3.05, 10.18, 25.12], [-8.62, 12.27, 6.79], [-8.61, 7.91, 7.07], [0.97, 6.36, 7.66], [-8.62, 10.14, 8.01], [0.96, 4.08, 8.6], [-10.53, 8.55, 9.25], [2.88, 5.96, 9.63], [-8.62, 10.4, 10.42], [0.96, 4.47, 10.99], [-8.62, 8.08, 11.08], [0.96, 6.77, 11.73], [0.96, 2.35, 12.45], [-8.62, 12.23, 12.79], [-8.62, 7.8, 13.54], [0.96, 6.47, 14.13], [-8.62, 10.11, 14.27], [0.96, 4.16, 14.86], [-10.54, 8.58, 15.61], [2.87, 5.99, 15.95], [-8.62, 10.41, 16.7], [0.96, 4.46, 17.29], [-8.62, 8.11, 17.43], [0.96, 6.77, 18.02], [0.96, 2.35, 18.77], [-8.62, 12.23, 19.11], [-8.63, 7.78, 19.85], [0.95, 6.45, 20.43], [-8.63, 9.99, 20.74], [0.99, 4.13, 21.16], [-10.76, 8.67, 21.79], [2.78, 5.93, 22.37], [-8.68, 10.41, 23.36], [0.85, 4.41, 23.49], [-8.99, 8.16, 25.56], [0.98, 6.66, 24.7], [0.47, 2.31, 25.0], [-0.95, 4.98, 6.79], [-0.95, 0.63, 7.07], [-2.87, 6.36, 7.66], [-0.95, 2.85, 8.01], [-2.87, 4.08, 8.6], [0.96, 8.55, 9.25], [-0.95, 5.96, 9.63], [-0.96, 3.11, 10.42], [-2.87, 4.47, 10.99], [-0.96, 0.79, 11.08], [-2.87, 6.77, 11.73], [-2.87, 2.35, 12.45], [-0.96, 4.94, 12.79], [2.87, 7.8, 13.54], [-2.87, 6.47, 14.13], [-0.96, 2.82, 14.27], [-2.87, 4.16, 14.86], [0.96, 8.58, 15.61], [-0.96, 5.99, 15.95], [-0.96, 3.13, 16.7], [-2.87, 4.46, 17.29], [-0.96, 0.82, 17.43], [-2.87, 6.77, 18.02], [-2.87, 2.35, 18.77], [-0.96, 4.94, 19.11], [2.88, 7.77, 19.83], [-2.86, 6.48, 20.44], [-0.99, 2.84, 20.54], [-2.94, 4.21, 21.27], [1.12, 8.58, 21.75], [-0.93, 5.8, 22.22], [-1.06, 3.24, 22.93], [-2.81, 4.74, 23.7], [-1.03, 0.9, 23.57], [-2.71, 7.13, 24.54], [-2.44, 2.64, 24.97], [-7.0, 13.8, 45.05], [-9.01, 7.87, 44.9], [-3.33, 11.46, 43.98], [-6.39, 13.46, 42.93], [-8.26, 7.44, 42.66], [-5.05, 5.19, 41.29], [-9.77, 8.27, 40.98], [-4.28, 12.04, 40.01], [-4.54, 4.92, 39.02], [-9.31, 8.02, 38.67], [-6.05, 5.8, 37.4], [-2.19, 10.72, 37.04], [-5.32, 12.7, 36.05], [-5.58, 5.58, 35.07], [-1.72, 10.5, 34.71], [-7.08, 6.46, 33.45], [-3.22, 11.38, 33.09], [-6.35, 13.35, 32.1], [-6.6, 6.21, 31.13], [-2.72, 11.12, 30.82], [-8.13, 7.09, 29.5], [-4.22, 12.0, 29.21], [-7.31, 14.09, 28.12], [-7.59, 6.8, 27.14], [-3.63, 11.69, 27.05], [-2.21, 8.33, 45.05], [-0.38, 9.69, 44.9], [1.46, 6.0, 43.98], [-1.6, 8.0, 42.93], [0.36, 9.27, 42.66], [3.57, 7.01, 41.29], [-1.14, 10.1, 40.98], [0.51, 6.58, 40.01], [-7.42, 14.03, 39.02], [-0.69, 9.84, 38.67], [2.57, 7.62, 37.4], [2.6, 5.26, 37.04], [-0.53, 7.23, 36.05], [3.04, 7.4, 35.07], [-8.43, 12.32, 34.71], [1.54, 8.28, 33.45], [1.56, 5.91, 33.09], [-1.57, 7.89, 32.1], [2.01, 8.01, 31.14], [2.07, 5.63, 30.84], [0.46, 8.82, 29.52], [0.54, 6.46, 29.24], [-2.58, 8.47, 28.28], [0.95, 8.4, 27.18], [1.22, 6.08, 27.1], [-8.92, 10.16, 45.05], [-7.09, 11.51, 44.9], [-5.24, 7.82, 43.98], [-8.31, 9.82, 42.93], [-6.34, 11.09, 42.66], [-3.13, 8.83, 41.29], [-7.85, 11.92, 40.98], [-6.2, 8.4, 40.01], [-2.63, 8.57, 39.02], [-7.39, 11.66, 38.67], [-4.13, 9.44, 37.4], [-4.1, 7.08, 37.04], [-7.23, 9.06, 36.05], [-3.66, 9.22, 35.07], [-3.64, 6.85, 34.71], [-5.17, 10.1, 33.45], [-5.14, 7.74, 33.09], [-8.27, 9.71, 32.1], [-4.69, 9.85, 31.13], [-4.64, 7.48, 30.82], [-6.18, 10.68, 29.43], [-6.15, 8.29, 29.16], [-9.26, 10.32, 28.11], [-5.42, 10.33, 27.25], [-5.53, 7.98, 26.98], [-4.13, 4.69, 45.05], [-2.3, 6.05, 44.9], [-0.45, 2.36, 43.98], [-3.52, 4.35, 42.93], [-1.55, 5.62, 42.66], [1.66, 3.37, 41.29], [-3.06, 6.45, 40.98], [-1.41, 2.93, 40.01], [-9.33, 10.39, 39.02], [-2.6, 6.2, 38.67], [0.66, 3.98, 37.4], [0.68, 1.61, 37.04], [-2.45, 3.59, 36.05], [1.13, 3.76, 35.07], [-10.34, 8.68, 34.71], [-0.38, 4.63, 33.45], [-0.35, 2.27, 33.09], [-3.48, 4.25, 32.1], [0.09, 4.38, 31.13], [0.13, 2.01, 30.79], [-1.43, 5.23, 29.48], [-1.44, 2.86, 29.21], [-4.36, 4.73, 27.86], [-0.7, 4.87, 27.16], [-1.03, 2.62, 26.98]], "relaxed_positions_A": [[-4.79, 12.27, 6.79], [-4.78, 7.91, 7.07], [-6.7, 13.65, 7.66], [-4.79, 10.14, 8.01], [-6.7, 11.37, 8.6], [-6.7, 8.55, 9.25], [-8.62, 5.96, 9.63], [-4.79, 10.4, 10.42], [-6.7, 11.76, 10.99], [-4.79, 8.08, 11.08], [-10.53, 6.77, 11.73], [-6.7, 9.63, 12.45], [-4.79, 12.23, 12.79], [-4.79, 7.8, 13.54], [-6.7, 13.75, 14.13], [-4.79, 10.11, 14.27], [-6.7, 11.45, 14.86], [-6.7, 8.58, 15.61], [-8.62, 5.99, 15.95], [-4.79, 10.41, 16.7], [-6.7, 11.75, 17.29], [-4.79, 8.11, 17.43], [-10.54, 6.77, 18.02], [-6.7, 9.63, 18.77], [-4.79, 12.23, 19.11], [-4.76, 7.82, 19.82], [-6.7, 13.76, 20.49], [-4.77, 10.16, 20.51], [-6.75, 11.44, 21.29], [-6.47, 8.68, 21.77], [-8.51, 5.92, 22.32], [-4.76, 10.55, 23.03], [-6.73, 11.59, 23.68], [-4.66, 8.22, 23.52], [-6.78, 13.91, 24.48], [-6.58, 9.03, 24.93], [-4.79, 4.98, 6.79], [-0.95, 7.91, 7.07], [-6.7, 6.36, 7.66], [-0.95, 10.14, 8.01], [-2.87, 11.37, 8.6], [-2.87, 8.55, 9.25], [-4.79, 5.96, 9.63], [-4.79, 3.11, 10.42], [-6.7, 4.47, 10.99], [-0.96, 8.08, 11.08], [-6.7, 6.77, 11.73], [-2.87, 9.63, 12.45], [-4.79, 4.94, 12.79], [-0.96, 7.8, 13.54], [-6.7, 6.47, 14.13], [-0.96, 10.11, 14.27], [-2.87, 11.45, 14.86], [-2.87, 8.58, 15.61], [-4.79, 5.99, 15.95], [-4.79, 3.13, 16.7], [-6.7, 4.46, 17.29], [-0.96, 8.11, 17.43], [-6.7, 6.77, 18.02], [-2.87, 9.63, 18.77], [-4.79, 4.94, 19.11], [-0.94, 7.78, 19.84], [-6.68, 6.52, 20.4], [-0.9, 10.0, 20.72], [-2.78, 11.48, 21.08], [-3.01, 8.77, 21.75], [-4.72, 6.05, 22.29], [-4.66, 3.2, 23.4], [-6.62, 4.57, 23.37], [-0.87, 8.86, 25.45], [-5.87, 6.38, 24.88], [-3.09, 10.18, 25.11], [-8.62, 12.27, 6.79], [-8.61, 7.91, 7.07], [0.97, 6.36, 7.66], [-8.62, 10.14, 8.01], [0.96, 4.08, 8.6], [-10.53, 8.55, 9.25], [2.88, 5.96, 9.63], [-8.62, 10.4, 10.42], [0.96, 4.47, 10.99], [-8.62, 8.08, 11.08], [0.96, 6.77, 11.73], [0.96, 2.35, 12.45], [-8.62, 12.23, 12.79], [-8.62, 7.8, 13.54], [0.96, 6.47, 14.13], [-8.62, 10.11, 14.27], [0.96, 4.16, 14.86], [-10.54, 8.58, 15.61], [2.87, 5.99, 15.95], [-8.62, 10.41, 16.7], [0.96, 4.46, 17.29], [-8.62, 8.11, 17.43], [0.96, 6.77, 18.02], [0.96, 2.35, 18.77], [-8.62, 12.23, 19.11], [-8.63, 7.78, 19.85], [0.96, 6.45, 20.43], [-8.62, 9.99, 20.72], [1.0, 4.13, 21.16], [-10.75, 8.68, 21.83], [2.79, 5.89, 22.38], [-8.7, 10.32, 23.45], [0.86, 4.4, 23.48], [-8.97, 8.2, 25.45], [0.97, 6.64, 24.69], [0.46, 2.28, 24.99], [-0.95, 4.98, 6.79], [-0.95, 0.63, 7.07], [-2.87, 6.36, 7.66], [-0.95, 2.85, 8.01], [-2.87, 4.08, 8.6], [0.96, 8.55, 9.25], [-0.95, 5.96, 9.63], [-0.96, 3.11, 10.42], [-2.87, 4.47, 10.99], [-0.96, 0.79, 11.08], [-2.87, 6.77, 11.73], [-2.87, 2.35, 12.45], [-0.96, 4.94, 12.79], [2.87, 7.8, 13.54], [-2.87, 6.47, 14.13], [-0.96, 2.82, 14.27], [-2.87, 4.16, 14.86], [0.96, 8.58, 15.61], [-0.96, 5.99, 15.95], [-0.96, 3.13, 16.7], [-2.87, 4.46, 17.29], [-0.96, 0.82, 17.43], [-2.87, 6.77, 18.02], [-2.87, 2.35, 18.77], [-0.96, 4.94, 19.11], [2.88, 7.78, 19.84], [-2.85, 6.49, 20.43], [-0.99, 2.85, 20.53], [-2.93, 4.21, 21.27], [1.13, 8.6, 21.75], [-0.92, 5.81, 22.22], [-1.05, 3.23, 22.94], [-2.79, 4.75, 23.68], [-1.04, 0.88, 23.56], [-2.7, 7.13, 24.58], [-2.43, 2.65, 24.96], [-7.02, 13.82, 45.1], [-9.03, 7.89, 44.95], [-3.35, 11.48, 44.03], [-6.42, 13.48, 42.98], [-8.28, 7.46, 42.72], [-5.07, 5.21, 41.34], [-9.79, 8.3, 41.03], [-4.3, 12.06, 40.06], [-4.56, 4.94, 39.07], [-9.33, 8.04, 38.72], [-6.07, 5.82, 37.45], [-2.21, 10.74, 37.09], [-5.34, 12.72, 36.1], [-5.6, 5.6, 35.12], [-1.74, 10.52, 34.76], [-7.1, 6.48, 33.5], [-3.25, 11.4, 33.14], [-6.38, 13.38, 32.15], [-6.63, 6.24, 31.16], [-2.76, 11.16, 30.83], [-8.17, 7.11, 29.5], [-4.26, 12.04, 29.21], [-7.37, 14.1, 28.18], [-7.64, 6.84, 27.13], [-3.71, 11.72, 27.03], [-2.23, 8.36, 45.1], [-0.41, 9.71, 44.95], [1.44, 6.02, 44.03], [-1.63, 8.02, 42.98], [0.34, 9.29, 42.72], [3.55, 7.03, 41.34], [-1.17, 10.12, 41.03], [0.48, 6.6, 40.06], [-7.44, 14.05, 39.07], [-0.71, 9.86, 38.72], [2.55, 7.64, 37.45], [2.58, 5.28, 37.09], [-0.55, 7.25, 36.1], [3.02, 7.42, 35.12], [-8.45, 12.34, 34.76], [1.52, 8.3, 33.5], [1.54, 5.93, 33.14], [-1.59, 7.91, 32.15], [1.97, 8.04, 31.18], [2.04, 5.67, 30.87], [0.42, 8.84, 29.52], [0.49, 6.48, 29.26], [-2.62, 8.5, 28.31], [0.92, 8.42, 27.19], [1.16, 6.1, 27.11], [-8.94, 10.18, 45.1], [-7.11, 11.53, 44.95], [-5.26, 7.84, 44.03], [-8.33, 9.84, 42.98], [-6.36, 11.11, 42.72], [-3.15, 8.85, 41.34], [-7.87, 11.94, 41.03], [-6.22, 8.42, 40.06], [-2.65, 8.59, 39.07], [-7.41, 11.68, 38.72], [-4.15, 9.46, 37.45], [-4.13, 7.1, 37.09], [-7.26, 9.08, 36.1], [-3.68, 9.24, 35.12], [-3.66, 6.88, 34.76], [-5.19, 10.12, 33.5], [-5.16, 7.76, 33.14], [-8.29, 9.73, 32.15], [-4.73, 9.88, 31.16], [-4.68, 7.53, 30.85], [-6.22, 10.7, 29.43], [-6.19, 8.32, 29.17], [-9.29, 10.33, 28.1], [-5.48, 10.36, 27.25], [-5.58, 8.01, 26.97], [-4.15, 4.71, 45.1], [-2.32, 6.07, 44.95], [-0.47, 2.38, 44.03], [-3.54, 4.37, 42.98], [-1.57, 5.64, 42.72], [1.64, 3.39, 41.34], [-3.08, 6.47, 41.03], [-1.43, 2.96, 40.06], [-9.35, 10.41, 39.07], [-2.62, 6.22, 38.72], [0.64, 4.0, 37.45], [0.66, 1.64, 37.09], [-2.47, 3.61, 36.1], [1.11, 3.78, 35.12], [-10.36, 8.7, 34.76], [-0.4, 4.66, 33.5], [-0.37, 2.29, 33.14], [-3.5, 4.27, 32.15], [0.05, 4.4, 31.16], [0.09, 2.04, 30.82], [-1.48, 5.23, 29.47], [-1.47, 2.87, 29.23], [-4.47, 4.75, 27.99], [-0.74, 4.85, 27.17], [-1.02, 2.6, 26.97]], "largest_force_eV_per_A": 0.052}, "notes_on_the_results": {"warnings": ["The joined cell has rearranged, moving an atom of Sr in SrH₂ by 1.9 Å, and another search could end elsewhere."]}, "run_times": ["structure search with the learned potential PET-MAD and D3 (244 atoms): 398 s on 16 vCPUs (AMD EPYC).", "r²SCAN+rVV10 potentials and edges of a bulk crystal in our DFT code, 2 runs (5 to 12 atoms): 6 s each on 16 vCPUs (AMD EPYC, Intel Xeon).", "HSE06 band edges of a bulk crystal in our DFT code, 2 runs (5 to 12 atoms): 5 to 17 s each on 16 vCPUs (AMD EPYC, Intel Xeon).", "r²SCAN+rVV10 relaxation of a slab in our DFT code, 3 runs (100 to 244 atoms): 164 to 1,292 s each on 16 vCPUs (Intel Xeon).", "r²SCAN+rVV10 single point of a slab in our DFT code, 3 runs (100 to 244 atoms): 102 to 331 s each on 16 vCPUs (AMD EPYC, Intel Xeon)."]}